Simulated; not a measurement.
{"property": "nucleation of a metal on a surface: a small cluster, flat against heaped", "metal": "Pd", "atoms": 5, "substrate": "α-cristobalite SiO₂(101) with 4.9 F per nm²", "series": ["Pd clusters on α-cristobalite SiO₂(101) with 4.9 F per nm², by the number of atoms", "Clusters of 5 atoms on α-cristobalite SiO₂(101) with 4.9 F per nm², by the metal", "Clusters of 5 Pd atoms, by the substrate"], "slab": "The slab was cut from the bulk crystal, with two sheets of tetrahedra. Its lowest layers are held at the bulk's places, and their cut bonds are capped with H. Its top was annealed with the learned potential PET-MAD-S 1.6, and r²SCAN+rVV10 then chose among several forms. Its cell has 104 atoms.", "method": "Plane-wave PAW DFT, with a dipole correction, a 2×2 k-mesh and 0.03 eV of Gaussian smearing, from which the energies are extrapolated to none. r²SCAN+rVV10 (cutoff 570 eV) chose the structures. PBEsol (510 eV) and rev-vdW-DF2 (510 eV) relaxed those again wherever they give a value, with no wider search. All are on r²SCAN+rVV10's lattice. In the DFT code each final energy had a search for lower electronic states with collinear spins, which doesn't try every magnetic order. There is no spin–orbit, zero-point or thermal term, and no vibrations were calculated. The free atom is in each method's lowest state, which needn't be the real atom's.", "search": "The learned potentials PET-MAD-S v1.6.0 and PET-OMat-S v1.0.0 (with D3) and a third one relaxed 486 random, grown and altered starts, and any that split or came within 4.3 Å of its periodic image was dropped. r²SCAN+rVV10 at 450 eV on a 1×1 k-mesh shifted off Γ began to relax 18 of their low structures, and went on with 5, of which 2 had the full settings. A potential also chose some of the relaxations' steps, but every structure here ends on DFT's own forces (at most 0.06 eV/Å, or 0.08 in the other relaxed methods).", "definitions": "A cluster is heaped if an atom sits on top of others, or stands over 1.2 Å above one and clearly further from the slab, so an upright one counts. Any other is called flat, and can be tilted, puckered or even three-dimensional. Either may be a saddle. One under which a bond of the slab has parted counts apart, as reacted. Reactions, alloying and defects weren't searched for. But for their difference, the energies are of the lower of flat and heaped, and a positive binding is a gain.", "known_errors": "This method missed our own marks against measurements. In r²SCAN+rVV10, dimers' binding on metals had a median error of 47% (0.09 eV; always guessing the measured median gives 34%), too strong in 6 of 14, with the right sign in 10 of 11 changes over 0.1 eV. Lone atoms' binding, nearly all on metals, had a median error of 26% (0.53 eV; always guessing the measured median gives 15%), too strong in 21 of 26, with the right sign in 48 of 62 changes over 0.1 eV. Whether the flat cluster of six is the lower gave the observed wetting in 50 of 59 pairs, and wrongly said 'wets' in 9 and 'does not wet' in 0, while guessing that metals alone are wetted gets 50. No nitride, silica or passivated face was among these. A search of twice the effort from another seed, on 25 random pairs of this sort, ended over 0.1 eV lower for 8 of 129 structures and as much higher for 1 (by at most 1.2 eV, or 11% of that one's binding against free atoms). It found 6 forms that the first hadn't, and missed 3. With a denser mesh (and a metal one layer thicker) or a wider sheet, the binding per atom of 12 clusters of four against free atoms moved by at most 0.09 eV (2%). Heaped less flat moved by at most 0.11 eV (10% of its mean size), but for one case whose new search missed the lowest heap, by 2.0 eV.", "doubts": ["Bulk Pd is magnetic in r²SCAN+rVV10, which the real metal isn't.", "Some of these results are doubtful; see the notes after them."], "energies_eV": {"binding per atom, against lone adatoms": {"r²SCAN+rVV10": 1.27, "PBEsol": 1.27, "rev-vdW-DF2": 1.35}, "binding of the last atom, against a lone adatom": {"r²SCAN+rVV10": 1.62, "PBEsol": 1.75, "rev-vdW-DF2": 1.8}, "energy per atom over the bulk metal": {"r²SCAN+rVV10": 2.21, "PBEsol": 2.24, "rev-vdW-DF2": 2.07}, "binding per atom, against free atoms": {"r²SCAN+rVV10": 2.23, "PBEsol": 2.2, "rev-vdW-DF2": 1.95}, "binding against two clusters, of 3 and 2 atoms": {"r²SCAN+rVV10": 3.42, "PBEsol": 3.44, "rev-vdW-DF2": 3.33}}, "agreement_on_the_sign": {"binding per atom, against lone adatoms": "all 3 methods agree"}, "forms_not_found": {"flat": "Of the flat structures that r²SCAN+rVV10 followed, 7 became heaped."}, "structures_in_r²SCAN+rVV10": {"surface_cell_ang": [[12.86, 0.0], [-2.05, 12.69]], "heaped": {"shape": "three-dimensional", "raised_atoms": 3, "distances_between_neighbours_ang": [2.53, 2.53, 2.59, 2.59, 2.6, 2.61, 2.61, 2.63, 2.75], "each_atom's_nearest_in_the_slab_ang": ["O 2.38", "F 3.35", "F 3.69", "F 3.75", "O 2.34"], "heights_over_the_clean_slab's_highest_atom_but_H_ang": [0.57, 2.13, 2.58, 2.97, 0.46], "largest_move_of_a_slab_atom_but_H_ang": 0.16, "bader_charge_e": 0.07, "atoms'_Hirshfeld_moments_muB": [0.4, 0.4, 0.5, 0.4, 0.3], "moment_of_the_cell_muB": 2.0, "highest_filled_and_lowest_empty_level_on_the_mesh_from_the_vacuum_eV": [-4.14, -3.71], "binding_within_the_cluster_lifted_off_and_frozen_eV": 10.12, "binding_of_that_frozen_cluster_to_the_slab_eV": 1.05, "distance_to_its_periodic_image_ang": 10.3, "atoms_from_its_middle_ang": ["Pd -0.49 0.86 -1.17", "Pd -0.48 -1.41 0.39", "Pd 1.02 0.59 0.84", "Pd -1.53 0.81 1.23", "Pd 1.48 -0.85 -1.28"], "nearest_slab_atoms_ang": ["O 1.95 -2.19 -3.13", "O -1.82 1.03 -3.13", "Si 0.61 -3.11 -3.16", "O 3.05 0.16 -3.75", "Si -0.82 1.80 -4.16", "O 0.65 1.15 -4.12", "F 0.41 -3.81 -1.77", "F 2.28 2.16 -2.25", "F -3.38 -0.52 -1.75", "Si 2.91 -1.39 -4.17"]}}, "lone_adatom": {"binding_against_the_free_atom_eV": {"r²SCAN+rVV10": 0.97, "PBEsol": 0.93, "rev-vdW-DF2": 0.6}, "in_r²SCAN+rVV10": {"each_atom's_nearest_in_the_slab_ang": ["O 2.14, F 2.30"], "heights_over_the_clean_slab's_highest_atom_but_H_ang": [-0.66], "largest_move_of_a_slab_atom_but_H_ang": 0.5, "bader_charge_e": 0.07, "atoms'_Hirshfeld_moments_muB": [0.0], "moment_of_the_cell_muB": 0.0, "highest_filled_and_lowest_empty_level_on_the_mesh_from_the_vacuum_eV": [-5.42, -2.81]}}, "free_atom's_unpaired_electrons": {"r²SCAN+rVV10": 0.0, "PBEsol": 0.0, "rev-vdW-DF2": 0.0, "HSE06+D3(BJ)": 0.0}, "bulk_metal_cohesive_energy_eV": {"r²SCAN+rVV10": 4.44, "PBEsol": 4.44, "rev-vdW-DF2": 4.02}, "clean_slab_in_r²SCAN+rVV10": {"band_edges_from_the_vacuum_on_a_2x2_mesh_through_Gamma_eV": [-9.39, -2.32]}, "other_runs": "Those of the lone adatom, the clean slab and the other references are in this pair's record of two atoms, and each smaller cluster's in its own.", "notes_on_the_results": {"doubts": ["The lone adatom lies 0.7 Å below the slab's highest atom but H, and so in the surface or a hollow of it.", "The lowest cluster of 2 lies at another depth than this size's, by over 1.5 Å. So a binding that counts from such a one includes a change of place, and can be large and of either sign."]}, "run_times": ["relaxations with a learned potential, and not DFT, 4 runs (109 atoms): 1 to 14 s each on one shared H100.", "search for a cluster's structures on the learned potential PET-MAD-S v1.6.0 (109 atoms): 1,029 s on 8 vCPUs (AMD EPYC).", "search for a cluster's structures on the learned potential PET-OMat-S v1.0.0 (109 atoms): 706 s on 8 vCPUs (Intel Xeon).", "r²SCAN+rVV10 points of a first look at a cluster (first steps chosen on PET-MAD-S v1.6.0, corrected to them), in the DFT code, 3 runs (109 atoms): 165 to 271 s each on 8 vCPUs (AMD EPYC, AMD EPYC 9755).", "r²SCAN+rVV10 points of a first look at a cluster (first steps chosen on PET-OMat-S v1.0.0, corrected to them), in the DFT code, 10 runs (109 atoms): 121 to 382 s each on 8 vCPUs (AMD EPYC, AMD EPYC 9755, Intel Xeon).", "r²SCAN+rVV10 points of a first look at a cluster, in the DFT code, 5 runs (109 atoms): 96 to 529 s each on 8 vCPUs (AMD EPYC, AMD EPYC 9755, Intel Xeon).", "r²SCAN+rVV10 points that relax a cluster (first steps chosen on PET-OMat-S v1.0.0, corrected to them), in the DFT code (109 atoms): 2,160 s on 8 vCPUs (AMD EPYC 9755).", "r²SCAN+rVV10 points that relax a cluster, in the DFT code, 3 runs (109 atoms): 202 to 412 s each on 8 vCPUs (AMD EPYC, AMD EPYC 9755).", "r²SCAN+rVV10 points that relax a cluster (first steps chosen on PET-MAD-S v1.6.0, corrected to them), in the DFT code (109 atoms): 125 s on 8 vCPUs (AMD EPYC 9755).", "r²SCAN+rVV10 points that relax a cluster, with the search for lower states, in the DFT code, 2 runs (109 atoms): 695 to 1,179 s each on 16 vCPUs (AMD EPYC 9755, Intel Xeon).", "PBEsol points that relax a cluster, with the search for lower states, in the DFT code (109 atoms): 332 s on 16 vCPUs (AMD EPYC).", "rev-vdW-DF2 points that relax a cluster, with the search for lower states, in the DFT code (109 atoms): 339 s on 16 vCPUs (AMD EPYC).", "r²SCAN+rVV10 single points of a cluster lifted off its slab, with the search for lower states, in the DFT code (5 atoms): 490 s on 8 vCPUs (Intel Xeon)."]}